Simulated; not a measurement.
{"subject": "a clean grain boundary", "material": "RuAl (CsCl type)", "boundary": "Σ7 (321)[-111] symmetric tilt boundary", "method": "Plane-wave PAW DFT in our DFT code, at 0 K, without vibrations or spin–orbit coupling. The cell is a periodic bicrystal of 60 atoms, with two equivalent boundaries about 12 Å apart. r²SCAN relaxed its atoms (to 0.01 eV/Å, from a shaken start in place of the program's test for saddles) and its third vector, with the other two held at r²SCAN's bulk lattice. The boundary's energy is the bicrystal's excess over the perfect crystal, on the same k-points in the plane. The work of separation is the energy to part one boundary into two faces in the same repeat, so it has no plastic work and no larger reconstruction. The faces are as the cut leaves them, and may keep part of the boundary. r²SCAN relaxed the faces on a coarser mesh, and their energy is on the bicrystal's. The values in PBEsol and RPBE are single points on r²SCAN's structures, scaled evenly to each method's own bulk volume. The bicrystal's mesh has 104 k-points, a Gaussian smearing of 0.15 eV is extrapolated to none, and the smooth cutoff's middle is 450 eV in r²SCAN, 450 eV in PBEsol and 450 eV in RPBE. The search for lower electronic states was on for these energies.", "search": "Potentials only proposed the structures. 764 trials, many with annealing, varied the grains' slide and the boundary's number of atoms, in repeats of up to 3 coincidence cells, at the crystal's own composition. Most ran on the learned potential NEP89, and the learned potential PET-MAD ranked the best. The first two searches, which were independent, ended on the same energy. r²SCAN relaxed 6 candidates, and this is the lowest that ended soundly, or the simplest within 0.003 J/m² plus 0.7% of it. The cut is the weakest that the potential found among 41 flat and wavy ones.", "lab_check": "Our energies of conducting compounds' boundaries have no lab check, as we found no usable measurement.", "our_tests": "These are of samples from all our crystals. Of 62 boundaries searched again, about three times as long and from other seeds, 4 fell by 3 to 5% in energy and no other by over 1%. In 30, grains 1.7 times as thick changed the energy by 1.3% on average (at most 6.5%), and the excess volume by 0.03 Å (10% of its mean). Relaxing 13 again, with no symmetry and the program's own tolerances and test for saddles, left 12 within 0.5%, while one grain of the other transformed. On six, VASP's r²SCAN was within 3% of our DFT code's in the work of separation, and in the energy within 4%, or 0.003 J/m² for a twin of 0.02.", "doubts": ["Its work of separation is an upper bound, as a larger repeat or a further search may find a weaker cut.", "Some of these results are doubtful; see the notes after them."], "geometry": {"relation": "The upper grain is the lower one turned by 180° about the boundary's normal.", "disorientation_deg": 38.2, "lower_grain's_directions": {"x": "[-111]", "y": "[1-45]"}, "r²SCAN_lattice_constants_A": [2.983, 2.983, 2.983], "in_series": ["symmetric tilt about [-111], at 38.2° (the tilt angle, which is 0° on (110))", "symmetric tilt about [11-2], at 135.6° (the tilt angle, which is 0° on (1-10))"]}, "boundary_energy_J_m2": {"r²SCAN": 1.542, "PBEsol": 1.514, "RPBE": 1.351}, "work_of_separation_J_m2": {"r²SCAN": 3.83, "PBEsol": 4.1, "RPBE": 3.25}, "agreement": "The methods agree on the sign of the boundary's energy, and span 12% of r²SCAN's value. The methods agree on the sign of the work of separation, and span 22% of r²SCAN's value.", "r²SCAN_form": {"about": "A bond joins unlike atoms within 3.23 Å, so any between like atoms go uncounted. An atom is disturbed if its nearest shells, of twelve or more atoms, lie, as a root mean square, over a tenth of the shortest bond from their places in either grain. A hole's radius is the distance from its middle to the nearest nucleus. Counts are for one boundary.", "excess_volume_A3_per_A2": 0.24, "repeat_in_coincidence_cells": 1, "repeat's_area_A2": 33.3, "the_boundary's_plane_is": "no mirror or glide plane", "disturbed_atoms_per_nm2": 36.0, "net_bonds_missing_per_nm2": 9.0, "bonds_cut_in_separation_per_nm2": 27.0, "shortest_distances_A": {"bicrystal": {"Al–Al": 2.7, "Al–Ru": 2.43, "Ru–Ru": 2.59}, "bulk": {"Al–Al": 2.98, "Al–Ru": 2.58, "Ru–Ru": 2.98}}, "roomiest_hole's_radius_A": {"bicrystal": 1.94, "bulk": 1.67}}, "r²SCAN_sites": {"about": "The 12 most disturbed of the boundary's unlike sites, and then the bulk's.", "columns": ["element", "height_over_the_boundary_A", "in_each_repeat", "bonds", "shortest_bond_A", "mean_bond_A", "voronoi_volume_A3", "bader_charge_e"], "rows": [["Al", -0.07, 1, 7, 2.43, 2.5, 12.8, 2.08], ["Ru", -0.02, 1, 7, 2.48, 2.55, 13.1, -2.21], ["Ru", -0.19, 1, 9, 2.53, 2.79, 15.6, -1.62], ["Al", -0.31, 1, 8, 2.55, 2.71, 15.3, 1.89], ["Al", 1.29, 1, 7, 2.47, 2.57, 13.7, 1.96], ["Ru", 1.2, 1, 7, 2.5, 2.59, 13.8, -1.82], ["Al", -1.48, 1, 7, 2.47, 2.58, 13.6, 2.03], ["Ru", -1.41, 1, 7, 2.46, 2.57, 13.4, -1.94], ["Al", 2.18, 1, 8, 2.44, 2.63, 13.4, 2.07], ["Ru", 2.07, 1, 7, 2.44, 2.58, 13.6, -1.96], ["Ru", 2.71, 1, 8, 2.47, 2.66, 14.2, -1.97], ["Al", 2.76, 1, 8, 2.55, 2.65, 14.1, 2.04], ["Ru", "bulk", null, 8, 2.58, 2.58, 13.3, -2.12], ["Al", "bulk", null, 8, 2.58, 2.58, 13.3, 2.12]]}, "r²SCAN_other_forms": [{"repeat_in_coincidence_cells": 1, "boundary_energy_J_m2": 1.65, "excess_volume_A3_per_A2": 0.31}, {"repeat_in_coincidence_cells": 3, "boundary_energy_J_m2": 1.73, "excess_volume_A3_per_A2": 0.28}], "r²SCAN_structure": {"about": "The relaxed bicrystal, in Cartesian Å. One boundary lies at z = 12.20, and the other at about 0.", "cell": [[5.167, 0.0, 0.0], [1.722, 6.444, 0.0], [0.0, 0.0, 24.395]], "atoms": ["Ru 5.15 5.40 1.20", "Al 2.59 5.36 1.29", "Ru 5.32 1.31 2.07", "Al 2.77 1.31 2.18", "Ru 1.65 3.56 2.71", "Al 4.24 3.59 2.76", "Ru 3.46 5.89 3.62", "Al 6.05 5.89 3.63", "Ru 3.52 1.77 4.46", "Al 0.94 1.76 4.49", "Al 2.57 4.05 5.16", "Ru 5.18 4.05 5.18", "Al 4.34 6.36 6.01", "Ru 1.76 6.36 6.01", "Ru 1.79 2.22 6.85", "Al 4.38 2.22 6.86", "Al 6.04 4.51 7.57", "Ru 3.46 4.50 7.57", "Al 0.90 0.35 8.40", "Ru 3.49 0.37 8.40", "Al 2.71 2.70 9.25", "Ru 5.28 2.69 9.27", "Al 4.26 4.95 9.90", "Ru 1.70 4.94 9.98", "Al 4.40 0.89 10.72", "Ru 1.84 0.91 10.79", "Al 0.89 3.05 11.88", "Ru 3.47 3.09 12.01", "Al 2.69 5.49 12.13", "Ru 5.24 5.44 12.18", "Ru 1.74 1.05 13.40", "Al 4.30 1.09 13.49", "Ru 1.57 5.14 14.27", "Al 4.12 5.14 14.38", "Ru 5.24 2.88 14.91", "Al 2.65 2.85 14.96", "Ru 3.43 0.55 15.82", "Al 0.84 0.55 15.83", "Ru 3.37 4.67 16.66", "Al 5.95 4.68 16.68", "Al 4.31 2.40 17.36", "Ru 1.71 2.39 17.38", "Al 2.55 0.09 18.21", "Ru 5.13 0.09 18.21", "Ru 5.10 4.23 19.05", "Al 2.51 4.22 19.05", "Al 0.85 1.93 19.76", "Ru 3.42 1.95 19.77", "Al 5.99 6.09 20.59", "Ru 3.40 6.07 20.59", "Al 4.18 3.74 21.45", "Ru 1.61 3.76 21.47", "Al 2.63 1.49 22.10", "Ru 5.19 1.50 22.18", "Al 2.49 5.55 22.92", "Ru 5.05 5.54 22.98", "Al 6.00 3.39 24.08", "Ru 3.42 3.36 24.21", "Al 4.20 0.96 24.32", "Ru 1.65 1.00 24.38"]}, "notes_on_the_results": {"doubts": ["With all its atoms free, the cleaved cell's thin grains or its second boundary changed, and r²SCAN's work of separation was 3.82 J/m². So the half of it around that boundary was held, which can leave the work a few per cent high.", "On the final mesh the cleaved cell has a force of 0.2 eV/Å left, counting its held atoms.", "In r²SCAN the cleaved cell is spin-polarised."]}, "run_times": ["search for the boundary's low forms, on the learned potential NEP89 (in LAMMPS) and the learned potential PET-MAD, 2 runs: 422 to 536 s each on 16 vCPUs (AMD EPYC).", "r²SCAN relaxation of the bulk, in our DFT code (2 atoms): 21 s on 16 vCPUs (AMD EPYC).", "r²SCAN relaxation of one form of the boundary, with single points of it and of the perfect crystal, in our DFT code, 5 runs (60 to 124 atoms): 131 to 374 s each on 16 vCPUs (AMD EPYC).", "r²SCAN relaxation of one form of the boundary, with single points of it and of the perfect crystal, in our DFT code (192 atoms): 304 s on 32 vCPUs (AMD EPYC).", "choice of the supercell (180 atoms): 2 s on 16 vCPUs (AMD EPYC).", "r²SCAN relaxation of the boundary's supercell, in our DFT code, 2 runs (180 atoms): 96 to 105 s each on 16 vCPUs (AMD EPYC).", "search for the weakest cut, on the learned potential PET-MAD, 2 runs (60 atoms): 44 to 62 s each on 16 vCPUs (AMD EPYC).", "r²SCAN relaxation and single point of the cleaved cell, in our DFT code, 2 runs (60 atoms): 1,549 to 1,903 s each on 16 vCPUs (AMD EPYC, Intel Xeon).", "r²SCAN single points of the bicrystal and the perfect crystal, in our DFT code, 2 runs (60 atoms): 255 to 259 s each on 16 vCPUs (AMD EPYC).", "PBEsol relaxation of the bulk, in our DFT code (2 atoms): 11 s on 16 vCPUs (AMD EPYC).", "PBEsol single points of the bicrystal and the perfect crystal, in our DFT code (60 atoms): 123 s on 16 vCPUs (AMD EPYC).", "PBEsol single point of the cleaved cell, in our DFT code (60 atoms): 257 s on 16 vCPUs (AMD EPYC).", "RPBE relaxation of the bulk, in our DFT code (2 atoms): 16 s on 16 vCPUs (AMD EPYC).", "RPBE single points of the bicrystal and the perfect crystal, in our DFT code (60 atoms): 138 s on 16 vCPUs (AMD EPYC).", "RPBE single point of the cleaved cell, in our DFT code (60 atoms): 360 s on 16 vCPUs (Intel Xeon).", "r²SCAN single points of the bicrystal and the perfect crystal, in our DFT code (192 atoms): 2,130 s on 32 vCPUs (AMD EPYC)."]}